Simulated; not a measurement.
{"material": "R-3m Ba₃Nb₂O₈(01-12) on P2/c InTaO₄(11-1)", "family": "junctions of semiconductors and insulators", "design": {"substrate": "InTaO4", "film": "Ba3Nb2O8", "fit": 1}, "method": "One abrupt interface between two stoichiometric slabs in vacuum, at 0 K, with the film strained to the substrate. Indices are on the axes of each space group's standard setting. Each crystal was relaxed beforehand in r²SCAN+rVV10 in VASP. The learned potential PET-MAD ranked its faces and endings, and with D3 chose the arrangement, and but for magnetic metals and some other magnets set the film's thinning and inner displacements and each slab's far face, which DFT holds as they are. r²SCAN+rVV10 in our DFT code (PAW, 480 eV, dipole correction) relaxed up to 6 Å on each side of the interface, and the same atoms of each slab alone, for up to three pairs of endings. The values are those of the pair with the highest work of separation less the cost of its two cuts, which is the potential's less what the bare slabs gain in DFT. Band edges are those of the unstrained bulk crystals in HSE06, plus any spin–orbit shift from r²SCAN in VASP, lined up by the atoms' potentials in each slab's middle, and followed to the interface along any field there.", "check_against_measurements": {"summary": "The valence offsets were compared with published measurements on 103 pairs, whatever face was measured, and the conduction offsets on 40, many of them derived from measured gaps. They were 0.91 and 0.93 eV off (root mean square). Half of the valence offsets were within 0.38 eV, but 19 missed by over 1 eV, and the worst by 3.9 eV. Sorted afterwards, those with a face that is said to be made neutral by a partly filled plane, or with a warning of a field, did no better than predicting no change, and those with a gap of over 6 eV were about 1.2 eV off. The work and the dipole are unchecked. About a fifth of the library was added after this comparison: most of its magnets, ordered alloys and semimetals, every crystal of over 24 atoms, and those with Pr, Nd or a noble gas.", "properties": {"valence offset": {"bar": "missed, with a mean error in a change of 0.92 eV, against a bar of 0.35 and 1.76 for predicting no change", "least_change_taken_as_resolved": "0.95 eV"}, "conduction offset": {"bar": "missed, with a mean error in a change of 0.70 eV, against a bar of 0.35 and 1.42 for predicting no change", "least_change_taken_as_resolved": "0.95 eV"}}}, "known_limit": "Our DFT code often warns that a k-mesh, which is shifted off Γ, lacks the crystal's symmetry. For 107 bulk crystals with that warning, the HSE06 gaps were within 0.1 eV of VASP's. Its effect on the slabs is untested.", "warnings": ["Nothing tests how far the two crystals would react in time, or whether this interface could be grown. Other faces, endings or oxygen contents can give very different values."], "caution": "Some of these results are doubtful; see the notes after them.", "substrate": {"formula": "InTaO4", "space_group": "P2/c", "lattice_lengths_A": [4.837, 5.782, 5.162], "face": "(11-1)", "cells_in_the_ending": 1, "outer_planes_before_relaxing": "O₂, O at 0.4 Å, InTaO at 1.0 Å, InTaO at 1.3 Å", "on_the_relaxed_bare_face": "each element's outermost atom lies at a depth of 0.0 Å for O, 0.8 Å for In and 0.9 Å for Ta", "hse06_gap_eV": 5.36, "r2scan_rvv10_gap_without_spin_orbit_coupling_eV": 4.31, "spin_orbit_coupling_included": true, "bare_ionisation_energy_eV": 8.55, "bare_electron_affinity_eV": 3.19}, "film": {"formula": "Ba3Nb2O8", "space_group": "R-3m", "lattice_lengths_A": [6.006, 6.006, 21.349], "face": "(01-12)", "cells_in_the_ending": 1, "outer_planes_before_relaxing": "O, BaO at 0.4 Å, Nb at 1.3 Å, BaO₂ at 2.1 Å", "on_the_relaxed_bare_face": "each element's outermost atom lies at a depth of 0.0 Å for O, 0.8 Å for Ba and 1.5 Å for Nb", "note": "The lattice lengths are the unstrained crystal's, and the bare levels the strained film's.", "hse06_gap_eV": 6.19, "r2scan_rvv10_gap_without_spin_orbit_coupling_eV": 5.24, "spin_orbit_coupling_included": true, "bare_ionisation_energy_eV": 6.83, "bare_electron_affinity_eV": 0.64}, "fit": "2 cells of Ba₃Nb₂O₈(01-12) on 2 of InTaO₄(11-1), with [01-1-1] along [011], in 95.0 Å² and 248 atoms; the film is strained by +4.8% and −4.7% in the plane and +0.5% along its normal", "values": {"valence_offset_eV": 0.06, "conduction_offset_eV": 0.89, "work_of_separation_J_per_m2": 1.12, "shortest_distance_across_A": 2.07, "interface_dipole_eV": -1.66, "alignment": "between types I and II, as the two valence edges are nearly level"}, "standard_errors": {}, "definitions": {"valence_offset_eV": "The film's valence edge less the substrate's.", "conduction_offset_eV": "The film's conduction edge less the substrate's.", "work_of_separation_J_per_m2": "The energy to part the interface into two relaxed slabs, with the film still strained.", "shortest_distance_across_A": "The shortest distance between an atom of the substrate and one of the film.", "interface_dipole_eV": "How far joining raises the film's levels against the substrate's, from where a common vacuum level puts them."}, "search": ["the learned potential PET-MAD, with D3's dispersion, relaxed 32 placings, and has a work of separation of 1.15 J/m² for this one", "InTaO₄ ends, before relaxing and in one cell of its face, in O₂, O at 0.4 Å, InTaO at 1.0 Å, InTaO at 1.3 Å", "Ba₃Nb₂O₈ ends, before relaxing and in one cell of its face, in O, BaO at 0.4 Å, Nb at 1.3 Å, BaO₂ at 2.1 Å"], "other_endings": [], "bonding": "shortest distance across 2.07 Å (O–In, the film's atom first); contacts within 1.17 times their covalent radii and 0.7 Å of both atoms' shortest: O–In 4.2 per nm² at 2.07–2.23 Å, Ba–O 6.3 per nm² at 2.41–3.23 Å", "structure": {"cell_A": [[-3.728, 6.795, 0.0], [-10.256, -6.795, 0.0], [0.0, 0.0, 50.4]], "symbols": "O O O Ta In O O In Ta O O O O O O Ta In O O In Ta O O O O O O Ta In O O In Ta O O O O O O Ta In O O In Ta O O O O O O Ta In O O In Ta O O O O O O Ta In O O In Ta O O O O O O Ta In O O In Ta O O O O O O Ta In O O In Ta O O O O O O Ta In O O In Ta O O O O O O Ta In O O In Ta O O O O O O Ta In O O In Ta O O O O O O Ta In O O In Ta O O O O Ba O Nb O O Ba O O Nb O Ba O O Ba O Nb O O Ba O O Nb O Ba O O Ba O Nb O O Ba O O Nb O Ba O O Ba O Nb O O Ba O O Nb O Ba O O Ba O Nb O O Ba O O Nb O Ba O O Ba O Nb O O Ba O O Nb O Ba O O Ba O Nb O O Ba O O Nb O Ba O O Ba O Nb O O Ba O O Nb O Ba O", "substrate_atoms": 144, "positions_from_the_learned_potential_A": [[-4.95, 0.81, 6.67], [-2.27, 0.9, 6.79], [-10.12, -3.87, 6.92], [-10.48, -0.23, 7.61], [-1.85, 2.87, 7.48], [-3.94, 3.4, 7.49], [-11.93, -1.71, 7.5], [-3.67, 5.52, 8.03], [-5.46, 2.2, 7.82], [-9.05, -1.34, 8.36], [-10.03, -6.07, 8.7], [-3.98, 0.87, 9.02], [-1.65, 2.68, 9.6], [-9.13, -4.0, 9.74], [-3.51, 4.8, 10.05], [-10.46, -5.41, 10.51], [-8.87, -2.06, 10.51], [-10.95, -1.56, 10.67], [-1.62, 0.14, 10.81], [-3.7, 0.63, 11.06], [-12.34, -2.8, 11.01], [-5.81, 0.56, 11.5], [-3.5, 2.6, 11.75], [-10.96, -4.09, 11.92], [-8.63, -2.25, 12.65], [-2.57, 4.65, 12.82], [-10.5, -0.09, 13.08], [-3.96, 3.24, 13.57], [-12.59, -0.18, 13.59], [-0.69, 0.32, 13.74], [-5.37, 2.02, 13.87], [-10.72, -4.28, 14.02], [-9.09, -0.91, 14.04], [-2.55, 2.42, 14.53], [-10.49, -2.32, 14.79], [-4.43, 4.58, 14.96], [-12.35, -0.37, 15.69], [-9.56, -0.27, 15.86], [-10.5, -5.01, 16.12], [-10.96, -1.68, 16.61], [-2.33, 1.7, 16.62], [-4.42, 2.19, 16.77], [-12.37, -2.9, 16.91], [-4.2, 4.39, 17.06], [-5.83, 0.97, 17.08], [-9.55, -2.49, 17.57], [-7.23, -0.44, 17.83], [-11.42, -0.33, 18.0], [-2.1, 1.5, 18.73], [-9.56, -5.2, 18.9], [-3.98, 3.69, 19.13], [-0.7, 0.19, 19.64], [-9.34, -3.22, 19.64], [-11.43, -2.72, 19.78], [-9.12, -1.02, 20.02], [-11.25, -0.56, 20.12], [-2.59, 2.86, 20.1], [-13.34, -0.59, 20.72], [-3.96, 1.45, 20.82], [-1.19, 1.53, 21.02], [-9.26, -3.47, 21.74], [-3.01, 3.51, 21.92], [-11.02, -1.26, 22.2], [-4.39, 2.05, 22.68], [-13.04, -1.38, 22.9], [-8.09, -0.65, 22.88], [-5.86, 0.91, 23.06], [-0.94, 1.22, 23.04], [-9.42, -1.95, 23.01], [-2.99, 1.27, 23.58], [-10.07, -1.97, 24.73], [-4.91, 3.37, 23.96], [-11.94, 0.81, 6.67], [-9.26, 0.9, 6.79], [-6.86, 2.93, 6.92], [-3.49, -0.23, 7.61], [-8.85, 2.87, 7.48], [-7.21, -3.39, 7.49], [-4.93, -1.71, 7.5], [-6.94, -1.28, 8.03], [-8.72, -4.6, 7.82], [-2.06, -1.34, 8.36], [-6.77, 0.72, 8.7], [-10.97, 0.87, 9.02], [-8.64, 2.68, 9.6], [-5.87, 2.79, 9.74], [-6.77, -2.0, 10.05], [-7.2, 1.38, 10.51], [-5.61, 4.74, 10.51], [-3.96, -1.56, 10.67], [-8.62, 0.14, 10.81], [-10.7, 0.63, 11.06], [-5.34, -2.8, 11.01], [-12.81, 0.56, 11.5], [-6.76, -4.19, 11.75], [-7.69, 2.71, 11.92], [-5.36, 4.55, 12.65], [-5.83, -2.14, 12.82], [-3.51, -0.09, 13.08], [-7.23, -3.55, 13.57], [-5.6, -0.18, 13.59], [-7.68, 0.32, 13.74], [-8.64, -4.78, 13.87], [-7.46, 2.51, 14.02], [-2.1, -0.91, 14.04], [-9.55, 2.42, 14.53], [-3.5, -2.32, 14.79], [-7.69, -2.21, 14.96], [-5.36, -0.37, 15.69], [-2.57, -0.27, 15.86], [-7.24, 1.79, 16.12], [-3.96, -1.68, 16.61], [-9.32, 1.7, 16.62], [-7.68, -4.6, 16.77], [-5.37, -2.9, 16.91], [-7.46, -2.41, 17.06], [-9.09, -5.83, 17.08], [-6.28, 4.3, 17.57], [-3.96, 6.36, 17.83], [-4.43, -0.33, 18.0], [-9.09, 1.5, 18.73], [-6.3, 1.59, 18.89], [-7.25, -3.13, 19.15], [-7.71, 0.21, 19.68], [-6.09, 3.57, 19.52], [-4.41, -2.7, 19.79], [-2.11, -1.03, 19.99], [-4.2, -0.51, 20.09], [-9.54, 2.86, 20.08], [-6.27, -0.59, 20.62], [-10.97, 1.43, 20.81], [-8.17, 1.56, 21.07], [-5.8, 3.31, 21.56], [-6.26, -3.28, 21.87], [-3.94, -1.19, 22.22], [-7.66, -4.73, 22.61], [-6.04, -1.31, 22.7], [-4.94, 5.9, 23.25], [-9.09, -5.94, 23.16], [-7.98, 1.49, 23.33], [-6.28, 4.47, 22.91], [-10.06, 1.35, 23.68], [-7.5, 3.5, 23.91], [-7.96, -3.21, 23.76], [-6.66, 3.96, 43.73], [-10.48, -6.22, 42.92], [-10.05, -1.46, 42.23], [-5.67, 3.62, 42.24], [-2.22, 1.22, 41.29], [-9.97, -4.19, 41.38], [-12.27, -2.84, 41.09], [-12.15, 0.03, 40.95], [-4.39, 4.97, 41.89], [-3.76, 0.46, 40.51], [-4.77, 1.56, 39.4], [-0.39, 0.48, 39.37], [-2.91, -0.58, 39.23], [-3.04, 4.86, 38.84], [-5.68, 3.82, 38.45], [-11.55, -4.27, 38.22], [-2.25, 3.89, 37.46], [-9.09, -5.88, 36.71], [-1.37, -0.79, 36.78], [-3.8, 0.34, 36.58], [-3.65, 3.18, 36.46], [-11.35, -1.91, 36.41], [-0.23, 0.2, 35.71], [-1.17, 1.56, 34.92], [-10.77, 0.2, 34.73], [-13.5, -0.86, 34.38], [-4.46, 1.31, 34.09], [-2.06, 3.64, 33.75], [-7.95, -4.52, 33.58], [-3.74, 0.24, 32.76], [-4.05, 4.06, 32.01], [-11.72, -1.05, 32.08], [-0.16, 0.09, 31.88], [-10.27, -3.87, 31.76], [-2.59, 1.23, 31.71], [-5.45, 3.34, 31.01], [-6.48, 4.75, 30.44], [-2.04, 3.4, 29.96], [-4.69, 2.39, 29.59], [-1.0, 1.15, 29.2], [-3.55, -0.05, 29.15], [-3.15, 5.59, 29.49], [-3.84, 6.66, 28.19], [-11.02, -2.88, 27.29], [-3.11, 2.31, 26.66], [-5.61, 3.07, 26.95], [-5.21, 5.78, 27.28], [-12.74, 0.63, 27.21], [-12.08, -3.43, 25.86], [-12.82, -2.03, 24.9], [-8.67, -3.94, 25.94], [-11.03, -4.65, 24.89], [-11.79, 0.56, 43.73], [-5.35, -2.83, 42.92], [-4.92, 1.94, 42.23], [-10.8, 0.22, 42.24], [-7.35, -2.18, 41.29], [-4.84, -0.79, 41.38], [-7.14, 0.56, 41.09], [-7.03, 3.43, 40.95], [-9.52, 1.57, 41.89], [-8.89, -2.93, 40.51], [-9.89, -1.84, 39.4], [-5.51, -2.92, 39.37], [-8.04, -3.98, 39.23], [-8.17, 1.47, 38.84], [-10.81, 0.42, 38.45], [-6.43, -0.87, 38.22], [-7.38, 0.49, 37.46], [-3.96, -2.48, 36.71], [-6.5, -4.19, 36.78], [-8.93, -3.05, 36.58], [-8.78, -0.22, 36.46], [-6.23, 1.49, 36.41], [-5.36, -3.2, 35.71], [-6.3, -1.83, 34.92], [-5.64, 3.59, 34.73], [-8.38, 2.53, 34.38], [-9.59, -2.09, 34.09], [-7.19, 0.24, 33.75], [-2.82, -1.12, 33.58], [-8.87, -3.16, 32.76], [-9.18, 0.66, 32.01], [-6.59, 2.35, 32.08], [-5.29, -3.31, 31.88], [-5.14, -0.48, 31.76], [-7.72, -2.17, 31.71], [-10.58, -0.05, 31.01], [-11.57, 1.4, 30.5], [-7.15, -0.01, 30.01], [-9.81, -0.97, 29.57], [-6.01, -2.39, 29.48], [-8.64, -3.38, 29.25], [-7.74, 2.22, 28.92], [-5.21, -3.41, 28.15], [-5.5, 0.37, 27.25], [-7.88, -1.54, 27.19], [-10.3, -0.24, 26.76], [-10.32, 2.41, 27.41], [-4.16, -2.28, 27.13], [-6.75, -0.48, 26.16], [-7.79, 0.87, 25.47], [-3.31, -0.21, 25.61], [-5.8, -1.29, 24.8]], "relaxed_positions_A": [[-4.95, 0.81, 6.67], [-2.27, 0.9, 6.79], [-10.12, -3.87, 6.92], [-10.48, -0.23, 7.61], [-1.85, 2.87, 7.48], [-3.94, 3.4, 7.49], [-11.93, -1.71, 7.5], [-3.67, 5.52, 8.03], [-5.46, 2.2, 7.82], [-9.05, -1.34, 8.36], [-10.03, -6.07, 8.7], [-3.98, 0.87, 9.02], [-1.65, 2.68, 9.6], [-9.13, -4.0, 9.74], [-3.51, 4.8, 10.05], [-10.46, -5.41, 10.51], [-8.87, -2.06, 10.51], [-10.95, -1.56, 10.67], [-1.62, 0.14, 10.81], [-3.7, 0.63, 11.06], [-12.34, -2.8, 11.01], [-5.81, 0.56, 11.5], [-3.5, 2.6, 11.75], [-10.96, -4.09, 11.92], [-8.63, -2.25, 12.65], [-2.57, 4.65, 12.82], [-10.5, -0.09, 13.08], [-3.96, 3.24, 13.57], [-12.59, -0.18, 13.59], [-0.69, 0.32, 13.74], [-5.37, 2.02, 13.87], [-10.72, -4.28, 14.02], [-9.09, -0.91, 14.04], [-2.55, 2.42, 14.53], [-10.49, -2.32, 14.79], [-4.43, 4.58, 14.96], [-12.35, -0.37, 15.69], [-9.56, -0.27, 15.86], [-10.5, -5.01, 16.12], [-10.96, -1.68, 16.61], [-2.33, 1.7, 16.62], [-4.42, 2.19, 16.77], [-12.37, -2.9, 16.91], [-4.2, 4.39, 17.06], [-5.83, 0.97, 17.08], [-9.55, -2.49, 17.57], [-7.23, -0.44, 17.83], [-11.42, -0.33, 18.0], [-2.1, 1.5, 18.73], [-9.56, -5.2, 18.9], [-3.97, 3.69, 19.13], [-0.7, 0.19, 19.65], [-9.34, -3.22, 19.65], [-11.43, -2.72, 19.78], [-9.11, -1.02, 20.03], [-11.25, -0.56, 20.13], [-2.59, 2.86, 20.11], [-13.34, -0.58, 20.72], [-3.97, 1.45, 20.82], [-1.19, 1.53, 21.03], [-9.27, -3.48, 21.75], [-3.01, 3.51, 21.93], [-11.03, -1.27, 22.21], [-4.4, 2.05, 22.69], [-13.04, -1.38, 22.94], [-8.1, -0.64, 22.9], [-5.86, 0.91, 23.07], [-0.94, 1.22, 23.05], [-9.43, -1.95, 23.03], [-3.0, 1.26, 23.59], [-10.08, -1.98, 24.73], [-4.91, 3.37, 23.96], [-11.94, 0.81, 6.67], [-9.26, 0.9, 6.79], [-6.86, 2.93, 6.92], [-3.49, -0.23, 7.61], [-8.85, 2.87, 7.48], [-7.21, -3.39, 7.49], [-4.93, -1.71, 7.5], [-6.94, -1.28, 8.03], [-8.72, -4.6, 7.82], [-2.06, -1.34, 8.36], [-6.77, 0.72, 8.7], [-10.97, 0.87, 9.02], [-8.64, 2.68, 9.6], [-5.87, 2.79, 9.74], [-6.77, -2.0, 10.05], [-7.2, 1.38, 10.51], [-5.61, 4.74, 10.51], [-3.96, -1.56, 10.67], [-8.62, 0.14, 10.81], [-10.7, 0.63, 11.06], [-5.34, -2.8, 11.01], [-12.81, 0.56, 11.5], [-6.76, -4.19, 11.75], [-7.69, 2.71, 11.92], [-5.36, 4.55, 12.65], [-5.83, -2.14, 12.82], [-3.51, -0.09, 13.08], [-7.23, -3.55, 13.57], [-5.6, -0.18, 13.59], [-7.68, 0.32, 13.74], [-8.64, -4.78, 13.87], [-7.46, 2.51, 14.02], [-2.1, -0.91, 14.04], [-9.55, 2.42, 14.53], [-3.5, -2.32, 14.79], [-7.69, -2.21, 14.96], [-5.36, -0.37, 15.69], [-2.57, -0.27, 15.86], [-7.24, 1.79, 16.12], [-3.96, -1.68, 16.61], [-9.32, 1.7, 16.62], [-7.68, -4.6, 16.77], [-5.37, -2.9, 16.91], [-7.46, -2.41, 17.06], [-9.09, -5.83, 17.08], [-6.28, 4.3, 17.57], [-3.96, 6.36, 17.83], [-4.43, -0.33, 18.0], [-9.09, 1.5, 18.73], [-6.3, 1.59, 18.89], [-7.25, -3.13, 19.15], [-7.71, 0.22, 19.69], [-6.08, 3.57, 19.53], [-4.42, -2.7, 19.78], [-2.11, -1.04, 20.0], [-4.2, -0.52, 20.1], [-9.54, 2.86, 20.09], [-6.28, -0.59, 20.63], [-10.97, 1.44, 20.82], [-8.17, 1.56, 21.07], [-5.81, 3.3, 21.56], [-6.27, -3.28, 21.87], [-3.94, -1.19, 22.22], [-7.67, -4.73, 22.63], [-6.04, -1.32, 22.73], [-4.93, 5.9, 23.25], [-9.09, -5.95, 23.17], [-7.98, 1.48, 23.37], [-6.28, 4.47, 22.92], [-10.07, 1.34, 23.69], [-7.52, 3.51, 23.91], [-7.96, -3.2, 23.76], [-6.65, 3.94, 43.75], [-10.46, -6.24, 42.93], [-10.03, -1.47, 42.25], [-5.65, 3.6, 42.26], [-2.2, 1.2, 41.31], [-9.95, -4.2, 41.39], [-12.25, -2.85, 41.1], [-12.14, 0.01, 40.97], [-4.37, 4.95, 41.9], [-3.74, 0.45, 40.53], [-4.75, 1.55, 39.42], [-0.37, 0.47, 39.39], [-2.89, -0.6, 39.25], [-3.03, 4.85, 38.86], [-5.66, 3.8, 38.47], [-11.53, -4.28, 38.23], [-2.23, 3.88, 37.48], [-9.07, -5.89, 36.72], [-1.36, -0.8, 36.8], [-3.78, 0.33, 36.6], [-3.63, 3.16, 36.48], [-11.34, -1.92, 36.43], [-0.21, 0.19, 35.73], [-1.15, 1.55, 34.94], [-10.75, 0.18, 34.75], [-13.48, -0.88, 34.4], [-4.44, 1.29, 34.11], [-2.04, 3.62, 33.77], [-7.93, -4.53, 33.59], [-3.72, 0.22, 32.78], [-4.03, 4.05, 32.02], [-11.7, -1.06, 32.1], [-0.15, 0.07, 31.9], [-10.25, -3.89, 31.78], [-2.57, 1.22, 31.73], [-5.43, 3.33, 31.03], [-6.45, 4.74, 30.45], [-2.02, 3.4, 30.0], [-4.65, 2.37, 29.62], [-0.97, 1.14, 29.21], [-3.52, -0.05, 29.19], [-3.1, 5.59, 29.48], [-3.82, 6.68, 28.2], [-10.99, -2.9, 27.31], [-3.09, 2.31, 26.67], [-5.58, 3.08, 27.05], [-5.19, 5.78, 27.29], [-12.72, 0.65, 27.2], [-12.05, -3.42, 25.88], [-12.83, -2.02, 24.94], [-8.64, -3.92, 25.96], [-11.02, -4.66, 24.9], [-11.77, 0.55, 43.75], [-5.34, -2.84, 42.93], [-4.9, 1.93, 42.25], [-10.78, 0.21, 42.26], [-7.33, -2.19, 41.31], [-4.82, -0.81, 41.39], [-7.12, 0.55, 41.1], [-7.01, 3.41, 40.97], [-9.5, 1.56, 41.9], [-8.87, -2.95, 40.53], [-9.87, -1.85, 39.42], [-5.49, -2.93, 39.39], [-8.02, -3.99, 39.25], [-8.15, 1.45, 38.86], [-10.79, 0.41, 38.47], [-6.41, -0.88, 38.23], [-7.36, 0.48, 37.48], [-3.94, -2.49, 36.72], [-6.48, -4.2, 36.8], [-8.91, -3.07, 36.6], [-8.76, -0.23, 36.48], [-6.21, 1.47, 36.43], [-5.34, -3.21, 35.73], [-6.28, -1.85, 34.94], [-5.63, 3.58, 34.75], [-8.36, 2.52, 34.4], [-9.57, -2.11, 34.11], [-7.17, 0.22, 33.77], [-2.8, -1.14, 33.59], [-8.85, -3.17, 32.78], [-9.16, 0.65, 32.02], [-6.57, 2.34, 32.1], [-5.27, -3.32, 31.9], [-5.12, -0.49, 31.78], [-7.7, -2.18, 31.73], [-10.56, -0.07, 31.03], [-11.54, 1.38, 30.5], [-7.13, -0.02, 30.05], [-9.79, -0.99, 29.59], [-6.0, -2.4, 29.48], [-8.62, -3.39, 29.28], [-7.72, 2.22, 28.95], [-5.18, -3.42, 28.16], [-5.48, 0.37, 27.28], [-7.86, -1.54, 27.21], [-10.28, -0.25, 26.82], [-10.28, 2.39, 27.41], [-4.15, -2.28, 27.14], [-6.73, -0.46, 26.19], [-7.78, 0.88, 25.51], [-3.28, -0.23, 25.63], [-5.8, -1.29, 24.83]], "largest_force_eV_per_A": 0.015}, "notes_on_the_results": {"warnings": ["The joined cell has rearranged, moving an atom of O in InTaO₄ by 1.9 Å, and another search could end elsewhere.", "The crystals have begun to react or mix, and the values include that. These atoms have lost at least half of their shortest bonds to their own crystal, and are bonded to the other: 1 O of InTaO₄ (from In to Ba).", "Alone, the slab of Ba₃Nb₂O₈ has rearranged, moving an atom of O by 1.3 Å. Its bare levels are that slab's, and the work is measured against it.", "In the joined cell, through much of the slab of Ba₃Nb₂O₈, some distances between neighbours have changed by about 0.3 Å beyond any strain, so it may no longer have the structure that is named."]}, "run_times": ["structure search with the learned potential PET-MAD and D3 (248 atoms): 735 s on 16 vCPUs (AMD EPYC).", "r²SCAN+rVV10 potentials and edges of a bulk crystal in our DFT code, 2 runs (12 to 13 atoms): 5 to 6 s each on 16 vCPUs (AMD EPYC).", "HSE06 band edges of a bulk crystal in our DFT code, 2 runs (12 to 13 atoms): 8 to 11 s each on 16 vCPUs (AMD EPYC).", "r²SCAN+rVV10 relaxation of a slab in our DFT code, 3 runs (104 to 248 atoms): 117 to 707 s each on 16 vCPUs (Intel Xeon).", "r²SCAN+rVV10 single point of a slab in our DFT code, 3 runs (104 to 248 atoms): 81 to 849 s each on 16 vCPUs (Intel Xeon)."]}